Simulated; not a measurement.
{"formula": "SrAu2Sn2", "space_group": "P2_1/m", "property": "Bader charges", "method": {"name": "r²SCAN, with Bader's analysis of the density", "program": "our DFT code", "known_error": "In our tests on over 100 crystals, our DFT code's and VASP's mean charges of an element differed by 0.01 e in the median, and by about 0.3 e at most, in perchlorates, where our DFT code's match a calculation with all the electrons."}, "notes": ["Sites are numbered by element in the order of the structure's list, and are given only where an element's atoms differ by 0.05 e or more.", "A Bader charge is not an oxidation state: in a salt it's usually smaller, and in an alloy it also counts how the atoms share the space.", "Our own script averages the atoms' charges, and gives any maximum of the density on a bond between two like atoms of a non-metal or metalloid to those atoms.", "Electrons between the atoms, as in an electride, count as an atom's unless the density has a maximum there.", "The values leave out spin–orbit coupling."], "values": {"mean_charges_e": {"Sr": 1.46, "Au": -1.03, "Sn": 0.3}, "charges_of_unlike_sites_e": {"Au1": -1.16, "Au2": -0.89, "Sn1": 0.33, "Sn2": 0.27}, "mean_basin_volumes_Å3": {"Sr": 20.4, "Au": 28.2, "Sn": 24.6}}, "structure": {"cell": {"a": 4.792, "b": 4.684, "c": 11.229, "beta": 92.07}, "sites": [["Sr", "2e", 0.237, 0.25, 0.2414], ["Au", "2e", 0.2514, 0.25, 0.6361], ["Au", "2e", 0.8014, 0.25, 0.9994], ["Sn", "2e", 0.2922, 0.25, 0.8755], ["Sn", "2e", 0.7451, 0.25, 0.5025]], "relaxed_in": "r²SCAN", "starting_structure": "a guess, made by putting other elements into another crystal's structure, and relaxing or resizing it with learned potentials"}, "ground_state": {"method": "r²SCAN", "program": "our DFT code", "energy_above_hull_meV_per_atom": 0, "magnetic_order": "none"}, "run_times": {"this_property": ["Our DFT code, r²SCAN single point with Bader charges (10 atoms, 336 k-points): 18 s on 16 vCPUs (AMD EPYC)."]}}